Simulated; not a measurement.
{"formula": "VSe2", "space_group": "P-6m2", "property": "magnetic ground state among collinear orders", "method": {"name": "r²SCAN+rVV10", "program": "dft", "known_error": "On insulators without a U in our tests, it told rightly whether a magnet has a net moment or is an antiferromagnet in 124 of 135, missed measured ordered moments by 0.4 μB on average, and gave an order to 9 of 22 that really have none. Its competing phases and elements may have used any of our builds. Put on one zero, their energies agreed within 0.13 meV per atom in nine of ten, but about one magnetic run in fifty ended in another state."}, "notes": ["The moments are spins alone, and a site's is that within a sphere whose radius is about 0.4 of its atom's shortest bond.", "A label such as V1 counts that element's sites, in the structure's order."], "caution": "Some of these results are doubtful; see the notes after them.", "structure": {"cell": {"a": 3.337, "c": 25.548}, "sites": [["V", "1a", 0, 0, 0], ["V", "1d", "1/3", "2/3", 0.5], ["V", "2g", 0, 0, 0.2498], ["Se", "2g", 0, 0, 0.4381], ["Se", "2h", "1/3", "2/3", 0.0619], ["Se", "2i", "2/3", "1/3", 0.188], ["Se", "2i", "2/3", "1/3", 0.3118]], "relaxed_in": "r²SCAN+rVV10", "starting_structure": "a guess, made by putting other elements into another crystal's structure, and relaxing or resizing it with learned potentials"}, "values": {"magnetic_order": "ferrimagnetic", "kind_of_order_is_decided_in_this_method": false, "net_moment_μB_per_formula_unit": 0.0, "site_moments_μB": {"V1": 1.05, "V2": 1.05, "V3": -1.05, "Se1": -0.09, "Se2": -0.09, "Se3": 0.09, "Se4": 0.1}, "list_of_orders": [{"order": "the ground state's order (spins opposed in none of the V1–V1 pairs at 3.34 Å, all of the V1–V3 pairs at 6.38 Å and all of the V2–V3 pairs at 6.68 Å)", "energy_meV_per_magnetic_atom": -1.6}, {"order": "spins opposed in none of the V1–V1 pairs at 3.34 Å, all of the V1–V3 pairs at 6.38 Å and none of the V2–V3 pairs at 6.68 Å", "energy_meV_per_magnetic_atom": -1.2}, {"order": "spins opposed in none of the V1–V1 pairs at 3.34 Å, half of the V1–V3 pairs at 6.38 Å and half of the V2–V3 pairs at 6.68 Å", "energy_meV_per_magnetic_atom": -0.9}, {"order": "parallel spins", "energy_meV_per_magnetic_atom": 0}]}, "ground_state": {"method": "r²SCAN+rVV10", "program": "dft", "energy_above_hull_meV_per_atom": 6}, "notes_on_the_results": {"notes": ["By their coarse meshes of k-points, the list's energies can be several meV off.", "The crystal's relaxation moved far from the starting structure.", "The magnetic order is undecided, since the lowest states are too close to rank with confidence. One of them has a net moment of 0.5 μB per formula unit, and the values are for another. Its opposed V moments are equal, as in an antiferromagnet, and it counts as ferrimagnetic only because no symmetry relates their sites. Spins are parallel out to 5.78 Å, and opposed in all of the V1–V3 pairs at 6.38 Å and in none of the V1–V1 pairs at 6.67 Å.", "This is the lowest state found from 17 collinear starts. The list's distances and energies, per V, are from rougher runs with fewer k-points, on the structure relaxed from parallel spins. With the full k-points, and relaxed only where that promised a gain, this state lies 1.6 meV per V below parallel spins. Relaxing this order promised next to no gain, so its structure is the one to which the parallel start relaxed. In the rougher runs, an opposed order at −1.6 meV per V has a gap in r²SCAN+rVV10 that is 0.07 eV wider than parallel spins'. The list leaves out further states, from −0.6 up.", "Calculated moments can open a gap as narrow as this crystal's in one that is really a metal, as r²SCAN's do in TaSe₂, though a real gap may also be wider."]}}